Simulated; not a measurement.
{"material": "P-4m2 InGaP₂(100) [zincblende (110)] on Pnma La₂S₃(101)", "family": "junctions of semiconductors and insulators", "design": {"substrate": "La2S3", "film": "InGaP2", "fit": 1}, "method": "Our DFT code. r²SCAN+rVV10 with PAW at 480 eV and a dipole correction, on two stoichiometric slabs that meet at one interface, in vacuum. A metal's slab is about 12 Å thick, and another's about 18 to 22 Å, or less in the densest crystals. The learned potential PET-MAD, with D3, thins the strained film, relaxes each slab's far face, and searches the placings of a few stored endings. It moves a magnetic metal, and some other magnets, only as a whole, and those thin as a usual metal does. For up to three pairs of endings, DFT then relaxes up to 6 Å on each side of the interface, with the rest of the film rigid, and the same atoms of each slab alone. The values are those of the pair with the highest work of separation less the cost of its two cuts, which is the potential's less what the bare slabs gain in DFT. Band edges are the unstrained bulk crystals' in HSE06, plus spin–orbit shifts from r²SCAN in VASP where an element is as heavy as Cu (in a magnet, only with Se, Br, Te or I). They are lined up by the atoms' potentials in each slab's middle, and followed to the interface along any field there. Where a metal's carriers enter r²SCAN's own bands, they are read just behind the relaxed atoms. The crystals were relaxed once beforehand in VASP's r²SCAN+rVV10, and PET-MAD ranked their faces.", "check_against_measurements": {"summary": "The valence offsets were compared with published measurements on 103 pairs, whatever face was measured, and the conduction offsets on 40, many of them derived from measured gaps. They were 0.91 and 0.93 eV off (root mean square). Half of the valence offsets were within 0.38 eV, but 19 missed by over 1 eV, and the worst by 3.9 eV. Sorted afterwards, those with a face that is said to be made neutral by a partly filled plane, or with a warning of a field, did no better than predicting no change, and those with a gap of over 6 eV were about 1.2 eV off. The work and the dipole are unchecked. About a fifth of the library was added after this comparison: most of its magnets, ordered alloys and semimetals, every crystal of over 24 atoms, and those with Pr, Nd or a noble gas.", "properties": {"valence offset": {"bar": "missed, with a mean error in a change of 0.92 eV, against a bar of 0.35 and 1.76 for predicting no change", "least_change_taken_as_resolved": "0.95 eV"}, "conduction offset": {"bar": "missed, with a mean error in a change of 0.70 eV, against a bar of 0.35 and 1.42 for predicting no change", "least_change_taken_as_resolved": "0.95 eV"}}}, "no_result": "The band edges of bulk La₂S₃ couldn't be calculated, so no DFT was run on the interface. The electrons did not reach self-consistency.", "run_times": ["structure search with the learned potential PET-MAD and D3 (152 atoms): 224 s on 16 vCPUs (AMD EPYC).", "r²SCAN+rVV10 potentials and edges of a bulk crystal in our DFT code, 2 runs (4 to 20 atoms): 5 to 9 s each on 16 vCPUs (AMD EPYC).", "HSE06 band edges of a bulk crystal in our DFT code (20 atoms): 6 s on 60 vCPUs (AMD EPYC).", "HSE06 band edges of a bulk crystal in our DFT code (4 atoms): 8 s on 16 vCPUs (AMD EPYC)."]}